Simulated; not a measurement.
{"formula": "Cs2PdAt2Cl4", "space_group": "I4/mmm", "property": "orbital make-up of the electronic states", "method": {"name": "r²SCAN+rVV10, with Löwdin's projections of the states", "program": "our DFT code", "known_error": "In our tests on 61 crystals, our DFT code and VASP agreed within 0.05 eV on a centre and 1 point on a share nine times in ten, but another choice of orbitals often changes a share by 10 to 60% of itself, and typically moves a centre by 0.1 eV, or by 0.3 for an early metal's d and 0.7 for a metal's p."}, "notes": ["Our DFT code projects the states on free atoms' orbitals, made orthogonal by Löwdin's method, and our own script averages over energy, so counts and shares are approximate.", "A shell's centre is the mean energy of the middle 80% of its filled states, over all its element's atoms, and its marks are the means around their 10% and 90% points. Its count includes its share of the bonds, so a formally empty shell has one too.", "Energies are from the valence-band top, and states are counted down to −12 eV, or −17 for Cs 5p, At 6p and Cl 3p. A shell may have gaps between its marks, so its centre is a mean and needn't be a level. Weight in a distant band can pull a mark far out, and the centre too.", "The shares of the highest filled and the lowest empty state are means over any states that are degenerate with them. Those within 0.3 eV can differ, since a flatter band nearby can outweigh that state.", "The rest of the states lies in shells that aren't named, such as most elements' outer s, or in no orbital, as between the atoms. Most metals' empty p shells aren't projected on, so their neighbours' counts and shares take in part of that weight.", "The empty d shell of Cs isn't projected on, so the other atoms' shares take in part of that weight.", "These states are calculated without spin–orbit coupling, which would split At 6p and Cs 5p, and could mix or swap the make-up of the band edges.", "The remaining notes are on the crystal's structure and ground state.", "Nearly all the compounds of At from which the hull is built are copies of like elements' compounds, so a missing competing phase is likelier than usual.", "Spin–orbit coupling, left out unless a result names it, is strong in At. In our r²SCAN tests it raised four astatides' formation energies by 0.2 eV per At atom, lowered KAtF₄'s by as much, and narrowed the astatides' gaps by up to 0.9 eV.", "The ground state's two gaps alone don't show whether spin–orbit coupling has inverted the bands.", "With spin–orbit coupling a gap in r²SCAN+rVV10 is usually too narrow, unless the bands are inverted, so it needn't be nearer the real one than the gap without."], "caution": "The crystal's structure or ground state is in some doubt; see the notes after the results.", "structure": {"cell": {"a": 8.114, "c": 9.086}, "sites": [["Cs", "4d", 0, 0.5, 0.25], ["Pd", "2a", 0, 0, 0], ["At", "4e", 0, 0, 0.3354], ["Cl", "8h", 0.2018, 0.2018, 0]], "relaxed_in": "r²SCAN+rVV10", "starting_structure": "a guess, made by putting other elements into another crystal's structure, with its cell estimated from like compounds, by learned potentials and a fit to DFT's volumes"}, "values": {"filled_shells": {"Cs 5p": {"electrons_per_atom": 6.0, "centre_eV": -7.36, "lower_mark_eV": -7.5, "upper_mark_eV": -7.2}, "Pd 4d": {"electrons_per_atom": 8.7, "centre_eV": -2.8, "lower_mark_eV": -4.8, "upper_mark_eV": -1.0}, "At 6p": {"electrons_per_atom": 5.0, "centre_eV": -1.49, "lower_mark_eV": -4.1, "upper_mark_eV": -0.3}, "Cl 3p": {"electrons_per_atom": 5.5, "centre_eV": -2.56, "lower_mark_eV": -4.6, "upper_mark_eV": -1.1}}, "shares_within_0.3_eV_of_the_valence_band_top_percent": {"At 6p": 78, "Cl 3p": 18, "Pd 4d": 2, "the rest": 1}, "shares_within_0.3_eV_of_the_conduction_band_bottom_percent": {"At 6p": 82, "Cl 3p": 10, "Pd 4d": 3, "the rest": 5}, "shares_of_the_highest_filled_state_percent": {"At 6p": 78, "Cl 3p": 21, "Pd 4d": 1, "the rest": 1}, "shares_of_the_lowest_empty_state_percent": {"At 6p": 87, "Cl 3p": 7, "the rest": 6}}, "ground_state": {"method": "r²SCAN+rVV10", "program": "our DFT code", "energy_above_hull_meV_per_atom": 0, "magnetic_order": "none"}, "notes_on_the_results": {"notes": ["The highest energy at which Cs 5p holds most of the states is −7.17 eV, and the next band begins 2.10 eV above that.", "The remaining notes are on the crystal's structure and ground state.", "In our tests on compounds of Rh, Ir, Pd, Pt or Au with oxygen or a halogen, so narrow a gap in r²SCAN+rVV10 was typically 45 to 65% narrower than HSE06's, which may itself be too wide."]}, "run_times": {"this_property": ["Our DFT code, r²SCAN+rVV10 single point with density of states (9 atoms, 5×5×5 k-mesh, 10×10×10 k-mesh for the density of states): 10 s on 16 vCPUs (AMD EPYC)."]}}